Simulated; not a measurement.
{"series": "Adsorption of the methylaluminium chlorides on Si(100)-(2×1), with one H on each dimer atom, beyond DFT", "what_changes": "the number of Cl", "about": "These values are gathered from the members' own records, and the series may have further members that aren't given here. A pair of members is compared in the methods that have both. The methods disagree on it if two put it in opposite orders, each by more than any stated margin, and it's otherwise too close to tell if one is within that margin. Signs are counted likewise. A percentage is null where the mean size is within the margin. Agreement between methods doesn't show that they're right.", "quantities": [{"quantity": "adsorption energy, in eV", "methods_and_checks": ["Plane-wave PAW DFT, with one adsorbate in a periodic slab's cell. A learned potential proposed the poses, r²SCAN+rVV10 relaxed the best, and the other functionals took its lowest structure, which they relaxed again on metals and left as it was elsewhere, so another form may be lower in them. Each value is for the lowest structure found in which the adsorbate stays whole, counted from the clean slab and the free adsorbate, and is negative for binding. A member that reacted in every start, or in effect in its lowest structure, is missing. Reactions weren't searched for and no barrier was calculated, so a member with no remark on a lower product may be only metastable too. Members can also differ in their cell, as each one's coverage shows, and unlike surfaces in their slab's thickness and in how fully they're ended. The methods beyond DFT are single points on r²SCAN+rVV10's structures. The RPA takes the whole slab and PBEsol's orbitals, and rSE adds renormalised single excitations. A CCSD(T)-corrected value is RPA+rSE's on the slab, or failing that r²SCAN+rVV10's, plus CCSD(T)'s difference from it on a capped cluster."], "members": [{"member": "AlMe3", "note": "0.8 per nm²; Al partly bonded to the surface's H at 2.00 Å; counted from the monomer, though its vapour can be largely dimers; in r²SCAN+rVV10 its class is unchecked against measurements; in CCSD(T) its class is unchecked against measurements", "CCSD(T)-corrected": -0.49, "RPA+rSE": -0.53, "RPA": -0.38, "r²SCAN+rVV10": -0.51, "rev-vdW-DF2": -0.49, "RPBE-D3": -0.44, "HSE06-D3": -0.64, "ωB97M-V": -0.58}, {"member": "AlMe2Cl", "note": "0.8 per nm²; Al partly bonded to the surface's H at 1.91 Å; counted from the monomer, though its vapour can be largely dimers; in r²SCAN+rVV10 its class is unchecked against measurements; in CCSD(T) its class is unchecked against measurements", "CCSD(T)-corrected": -0.58, "RPA+rSE": -0.61, "RPA": -0.46, "r²SCAN+rVV10": -0.59, "rev-vdW-DF2": -0.55, "RPBE-D3": -0.5, "HSE06-D3": -0.74, "ωB97M-V": -0.66}, {"member": "AlCl3", "note": "0.8 per nm²; Al bonded to the surface's H at 1.80 Å; counted from the monomer, though its vapour can be largely dimers; in r²SCAN+rVV10 its class is unchecked against measurements; in CCSD(T) its class is unchecked against measurements", "CCSD(T)-corrected": -0.74, "RPA+rSE": -0.77, "RPA": -0.61, "r²SCAN+rVV10": -0.74, "rev-vdW-DF2": -0.69, "RPBE-D3": -0.66, "HSE06-D3": -0.93, "ωB97M-V": -0.81}], "agreement": {"margin": 0.05, "all methods": {"on_each_member's_sign": {"agree": 3, "disagree": 0}, "on_each_pair's_order": {"agree": 3, "disagree": 0}}, "RPA+rSE against CCSD(T)-corrected": {"on_each_member's_sign": {"agree": 3, "disagree": 0}, "on_each_pair's_order": {"agree": 3, "disagree": 0}, "mean_difference": -0.0333, "mean_absolute_difference_as_percent_of_the_mean_size": 5.5, "mean_absolute_difference_in_changes_between_members_as_percent_of_their_mean_size": 4.0}, "RPA against CCSD(T)-corrected": {"on_each_member's_sign": {"agree": 3, "disagree": 0}, "on_each_pair's_order": {"agree": 3, "disagree": 0}, "mean_difference": 0.12, "mean_absolute_difference_as_percent_of_the_mean_size": 19.9, "mean_absolute_difference_in_changes_between_members_as_percent_of_their_mean_size": 8.0}, "r²SCAN+rVV10 against CCSD(T)-corrected": {"on_each_member's_sign": {"agree": 3, "disagree": 0}, "on_each_pair's_order": {"agree": 3, "disagree": 0}, "mean_difference": -0.01, "mean_absolute_difference_as_percent_of_the_mean_size": 1.7, "mean_absolute_difference_in_changes_between_members_as_percent_of_their_mean_size": 8.0}, "rev-vdW-DF2 against CCSD(T)-corrected": {"on_each_member's_sign": {"agree": 3, "disagree": 0}, "on_each_pair's_order": {"agree": 3, "disagree": 0}, "mean_difference": 0.0267, "mean_absolute_difference_as_percent_of_the_mean_size": 4.4, "mean_absolute_difference_in_changes_between_members_as_percent_of_their_mean_size": 20.0}, "RPBE-D3 against CCSD(T)-corrected": {"on_each_member's_sign": {"agree": 3, "disagree": 0}, "on_each_pair's_order": {"agree": 3, "disagree": 0}, "mean_difference": 0.07, "mean_absolute_difference_as_percent_of_the_mean_size": 11.6, "mean_absolute_difference_in_changes_between_members_as_percent_of_their_mean_size": 12.0}, "HSE06-D3 against CCSD(T)-corrected": {"on_each_member's_sign": {"agree": 3, "disagree": 0}, "on_each_pair's_order": {"agree": 3, "disagree": 0}, "mean_difference": -0.167, "mean_absolute_difference_as_percent_of_the_mean_size": 27.6, "mean_absolute_difference_in_changes_between_members_as_percent_of_their_mean_size": 16.0}, "ωB97M-V against CCSD(T)-corrected": {"on_each_member's_sign": {"agree": 3, "disagree": 0}, "on_each_pair's_order": {"agree": 3, "disagree": 0}, "mean_difference": -0.08, "mean_absolute_difference_as_percent_of_the_mean_size": 13.3, "mean_absolute_difference_in_changes_between_members_as_percent_of_their_mean_size": 8.0}}}]}